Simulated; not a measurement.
{"material": "P6₃/mmc Ti₂GaN(0001) on I-42m Zr₃GeO₈(101)", "family": "metals on semiconductors and insulators", "design": {"substrate": "Zr3GeO8", "film": "Ti2GaN", "fit": 1}, "method": "One abrupt interface between two stoichiometric slabs in vacuum, at 0 K, with the film strained to the substrate. Indices are on the axes of each space group's standard setting. Each crystal was relaxed beforehand in r²SCAN+rVV10 in VASP. The learned potential PET-MAD ranked its faces and endings, and with D3 chose the arrangement, and but for magnetic metals and some other magnets set the film's thinning and inner displacements and each slab's far face, which DFT holds as they are. r²SCAN+rVV10 in our DFT code (PAW, 480 eV, dipole correction) relaxed up to 6 Å on each side of the interface, and the same atoms of each slab alone, for up to three pairs of endings. The values are those of the pair with the highest work of separation less the cost of its two cuts, which is the potential's less what the bare slabs gain in DFT. Band edges are those of the unstrained bulk crystals in HSE06, plus any spin–orbit shift from r²SCAN in VASP, lined up by the atoms' potentials in each slab's middle, and followed to the interface along any field there.", "check_against_measurements": {"summary": "The barriers were compared with published measurements on 249 pairs, whatever face was measured and with a pair's two barriers related by its measured gap, and were 0.45 eV off for electrons and 0.53 for holes (root mean square), with the largest misses on wide gaps. Their differences between two substrates under one metal beat predicting none, though for electrons only narrowly without the gaps of over 5 eV, but those between two metals on one substrate didn't: they were 0.44 eV off against 0.38, though 70% of those measured at 0.2 eV or more had the right sign. The works were compared with those of 62 pairs, mostly from liquid drops on ceramics or glass and then raised by 28% (the median by which the solid metals' calculated surface energies exceed their liquids' measured surface tensions), and were 0.76 J/m² too high on average, most of all on nitrides, SiC and diamond, and their differences were worse than predicting none (1.04 against 0.54 J/m²). The dipole is unchecked. Where two metals' barriers were calculated to differ by 0.65 eV or more, the measured difference was typically a third of that, so a ranking of metals is the calculation's, and may not hold in real contacts. The 25 electron barriers that were calculated at 0.6 eV or less, with 1.5 eV or more for holes, were 0.5 eV too low on average. About a fifth of the library was added after this comparison: most of its magnets, ordered alloys and semimetals, every crystal of over 24 atoms, and those with Pr, Nd or a noble gas. Eleven electron barriers with those metals, seven of them Cr's, were then 0.77 eV off, or 0.43 without Cr on BN, which was 2.2 eV too low. Three more were stopped unfinished.", "properties": {"electron barrier": {"bar": "missed, with an error in a change of substrate of 0.63 eV, against a bar of 0.40 and 1.31 for predicting no change", "least_change_taken_as_resolved": "0.65 eV"}, "hole barrier": {"bar": "missed, with an error in a change of substrate of 0.80 eV, against a bar of 0.40 and 1.71 for predicting no change", "least_change_taken_as_resolved": "0.8 eV"}}, "failed": {"a barrier's change between two metals on one substrate": "an error of 0.44 eV, against a bar of 0.40 and 0.38 for predicting no change", "work of separation": "an error in a change of 1.04 J/m², against a bar of 0.45 and 0.54 for predicting no change"}}, "known_limit": "Against measurements of liquid metals on crystals with a gap, this method's works of separation did worse than predicting no change. They are those of ideal, clean faces, and can be many times the measured ones, above all on diamond, SiC and nitrides. Our DFT code often warns that a k-mesh, which is shifted off Γ, lacks the crystal's symmetry. For 107 bulk crystals with that warning, the HSE06 gaps were within 0.1 eV of VASP's. Its effect on the slabs is untested.", "warnings": ["Nothing tests how far the two crystals would react in time, or whether this interface could be grown. Other faces, endings or oxygen contents can give very different values."], "caution": "Some of these results are doubtful; see the notes after them.", "substrate": {"formula": "Zr3GeO8", "space_group": "I-42m", "lattice_lengths_A": [5.009, 5.009, 10.454], "face": "(101)", "cells_in_the_ending": 1, "outer_planes_before_relaxing": "ZrO, O₂ at 0.8 Å, Ge at 1.4 Å, O₂ at 2.0 Å", "on_the_relaxed_bare_face": "each element's outermost atom lies at a depth of 0.0 Å for O, 0.6 Å for Zr and 1.2 Å for Ge", "hse06_gap_eV": 5.72, "r2scan_rvv10_gap_without_spin_orbit_coupling_eV": 4.58, "spin_orbit_coupling_included": true, "bare_ionisation_energy_eV": 7.28, "bare_electron_affinity_eV": 1.57}, "film": {"formula": "Ti2GaN", "space_group": "P6_3/mmc", "lattice_lengths_A": [2.993, 2.993, 13.243], "face": "(0001)", "cells_in_the_ending": 1, "outer_planes_before_relaxing": "Ti, N at 1.2 Å, Ti at 2.3 Å", "on_the_relaxed_bare_face": "each element's outermost atom lies at a depth of 0.0 Å for Ti, 1.2 Å for N and 4.5 Å for Ga", "note": "The lattice lengths are the unstrained crystal's, and the bare levels the strained film's.", "bare_work_function_eV": 4.9}, "fit": "8 cells of Ti₂GaN(0001) on 2 of Zr₃GeO₈(101), with [1-100] along [010], in 58.1 Å² and 160 atoms; the film is strained by −3.2% and −3.4% in the plane and +1.9% along its normal", "values": {"electron_barrier_eV": 0.9, "hole_barrier_eV": 4.82, "work_of_separation_J_per_m2": 3.01, "shortest_distance_across_A": 1.97, "interface_dipole_eV": 2.44}, "standard_errors": {"electron_barrier_eV": 0.03, "hole_barrier_eV": 0.03, "interface_dipole_eV": 0.04, "shortest_distance_across_A": 0.04}, "definitions": {"electron_barrier_eV": "The substrate's conduction edge less the Fermi level.", "hole_barrier_eV": "The Fermi level less the substrate's valence edge.", "work_of_separation_J_per_m2": "The energy to part the interface into two relaxed slabs, with the film still strained.", "shortest_distance_across_A": "The shortest distance between an atom of the substrate and one of the film.", "interface_dipole_eV": "How far joining raises the film's levels against the substrate's, from where a common vacuum level puts them.", "standard_errors": "Rough allowances for tied endings, a field in a slab, charge in r²SCAN's bands or a semimetal's gap on the k-mesh. They aren't statistical, and leave out the method's own error."}, "search": ["the learned potential PET-MAD, with D3's dispersion, relaxed 96 placings of 6 pairs of endings, and has a work of separation of 3.57 J/m² for this one", "Zr₃GeO₈ ends, before relaxing and in one cell of its face, in ZrO, O₂ at 0.8 Å, Ge at 1.4 Å, O₂ at 2.0 Å", "Ti₂GaN ends, before relaxing and in one cell of its face, in Ti, N at 1.2 Å, Ti at 2.3 Å"], "other_endings": ["in the same DFT with Zr₃GeO₈ ending in O, ZrO at 0.6 Å, ZrO at 1.5 Å, O at 1.8 Å (the cut goes through a plane of O₂, and leaves it partly filled, with O), which ranks 0.18 J/m² behind: electron barrier 0.85 eV, hole barrier 4.87 eV, dipole +2.37 eV and work of separation 3.00 J/m², with a bare ionisation energy of 7.40 eV for Zr₃GeO₈ and Ti–O nearest across (its joined cell's furthest atom, of O, moved 1.07 Å)", "in the same DFT with Zr₃GeO₈ ending in ZrO, O at 0.3 Å, ZrO at 1.2 Å, O₂ at 1.8 Å, which ranks 0.30 J/m² behind: electron barrier 1.04 eV, hole barrier 4.67 eV, dipole +2.13 eV and work of separation 2.72 J/m², with a bare ionisation energy of 7.44 eV for Zr₃GeO₈ and Ti–O nearest across (its joined cell's furthest atom, of O, moved 0.82 Å; less sure, for the start of a reaction or of mixing)", "another pair of endings ties with the first, in this ranking or in the potential's alone, so its values could have come first"], "bonding": "shortest distance across 1.97 Å (Ti–O, the film's atom first); contacts within 1.17 times their covalent radii and 0.7 Å of both atoms' shortest: Ti–O 22.4 per nm² at 1.97–2.37 Å, Ti–Zr 3.4 per nm² at 2.63–2.67 Å", "structure": {"cell_A": [[5.009, 0.0, 0.0], [0.0, 11.592, 0.0], [0.0, 0.0, 44.8]], "symbols": "O Zr O O Zr O O Ge O O Zr O O Zr O O Zr O O Ge O O Zr O O Zr O O Zr O O Ge O O Zr O O Zr O O Zr O O Ge O O Zr O O Zr O O Zr O O Ge O O Zr O O Zr O O Zr O O Ge O O Zr O O Zr O O Zr O O Ge O O Zr O O Zr O O Zr O O Ge O O Zr O Ga Ti N Ti Ga Ti N Ti Ga Ti N Ti Ga Ti N Ti Ga Ti N Ti Ga Ti N Ti Ga Ti N Ti Ga Ti N Ti Ga Ti N Ti Ga Ti N Ti Ga Ti N Ti Ga Ti N Ti Ga Ti N Ti Ga Ti N Ti Ga Ti N Ti Ga Ti N Ti", "substrate_atoms": 96, "positions_from_the_learned_potential_A": [[1.46, 1.52, 7.13], [0.29, 3.01, 7.79], [0.95, 4.84, 7.46], [3.69, 4.41, 8.46], [2.46, 0.46, 8.49], [4.07, 1.76, 8.96], [1.43, 2.84, 9.42], [2.61, 4.14, 9.82], [1.48, 5.36, 10.38], [1.53, 0.38, 10.39], [5.0, 1.65, 10.9], [3.62, 3.61, 11.15], [0.96, 3.16, 11.93], [0.01, 5.1, 12.05], [3.49, 1.23, 12.2], [1.07, 0.77, 12.93], [2.5, 2.74, 13.17], [4.02, 4.03, 13.65], [1.44, 4.87, 13.74], [0.0, 0.39, 14.3], [3.94, 1.69, 14.86], [1.52, 2.54, 14.95], [0.0, 3.82, 15.43], [1.07, 0.0, 15.67], [0.99, 5.34, 16.39], [2.5, 1.47, 16.56], [3.49, 3.39, 16.73], [1.07, 2.93, 17.45], [2.5, 4.91, 17.69], [1.52, 0.39, 18.16], [3.94, 1.24, 18.26], [0.0, 2.55, 18.82], [3.98, 3.87, 19.41], [1.58, 4.73, 19.56], [2.49, 0.22, 19.9], [1.1, 2.15, 20.17], [3.54, 1.67, 20.96], [2.57, 3.61, 21.07], [3.7, 5.51, 21.37], [1.37, 5.06, 22.16], [0.02, 1.2, 22.25], [1.56, 2.48, 22.62], [4.04, 3.38, 22.84], [0.28, 4.52, 23.43], [2.1, 0.34, 25.08], [4.66, 1.36, 24.48], [2.76, 2.19, 24.25], [1.24, 3.91, 24.86], [3.97, 7.32, 7.13], [2.79, 8.81, 7.79], [3.45, 10.64, 7.46], [1.18, 10.21, 8.46], [4.97, 6.25, 8.49], [1.57, 7.55, 8.96], [3.94, 8.64, 9.42], [0.1, 9.93, 9.82], [3.98, 11.16, 10.38], [4.03, 6.18, 10.39], [2.49, 7.44, 10.9], [1.12, 9.4, 11.15], [3.47, 8.96, 11.93], [2.52, 10.9, 12.05], [0.98, 7.02, 12.2], [3.57, 6.56, 12.93], [0.0, 8.54, 13.17], [1.52, 9.82, 13.65], [3.94, 10.67, 13.74], [2.5, 6.18, 14.3], [1.44, 7.49, 14.86], [4.02, 8.34, 14.95], [2.5, 9.62, 15.43], [3.57, 5.8, 15.67], [3.49, 11.14, 16.39], [0.0, 7.26, 16.56], [0.99, 9.19, 16.73], [3.57, 8.73, 17.45], [0.0, 10.7, 17.69], [4.02, 6.19, 18.16], [1.44, 7.04, 18.26], [2.5, 8.35, 18.82], [1.47, 9.67, 19.42], [4.06, 10.55, 19.58], [0.01, 5.97, 19.87], [3.55, 7.94, 20.22], [0.94, 7.43, 20.94], [0.07, 9.47, 21.11], [1.14, 11.36, 21.37], [3.84, 10.92, 22.34], [2.56, 7.03, 22.09], [4.0, 8.44, 22.71], [1.55, 9.1, 22.62], [2.94, 9.92, 23.6], [4.67, 5.95, 24.26], [2.22, 6.95, 24.17], [0.43, 7.92, 24.13], [4.94, 9.93, 25.07], [0.98, 1.38, 37.67], [0.14, 2.83, 35.48], [4.31, 1.38, 34.3], [0.97, 1.39, 33.11], [0.14, 2.84, 30.95], [0.95, 1.4, 28.82], [4.36, 1.37, 27.62], [0.11, 2.77, 26.31], [0.98, 4.28, 37.67], [0.14, 5.73, 35.48], [4.31, 4.28, 34.3], [0.97, 4.28, 33.11], [0.14, 5.73, 30.95], [0.95, 4.31, 28.74], [4.31, 4.27, 27.52], [0.08, 5.78, 26.33], [3.48, 2.83, 37.67], [2.64, 4.28, 35.48], [1.8, 2.83, 34.3], [3.47, 2.83, 33.11], [2.64, 4.29, 30.95], [3.5, 2.87, 28.8], [1.78, 2.85, 27.66], [2.61, 4.18, 26.43], [0.98, 7.18, 37.67], [0.14, 8.63, 35.48], [4.31, 7.18, 34.3], [0.97, 7.18, 33.11], [0.14, 8.63, 30.95], [0.99, 7.15, 28.75], [4.29, 7.17, 27.6], [0.13, 8.68, 26.61], [3.48, 5.73, 37.67], [2.64, 7.18, 35.48], [1.8, 5.73, 34.3], [3.47, 5.73, 33.11], [2.64, 7.18, 30.95], [3.44, 5.73, 28.72], [1.78, 5.74, 27.46], [2.59, 7.25, 26.22], [0.98, 10.08, 37.67], [0.14, 11.53, 35.48], [4.31, 10.08, 34.3], [0.97, 10.08, 33.11], [0.14, 11.53, 30.95], [0.98, 10.07, 28.8], [4.3, 10.14, 27.64], [0.27, 11.55, 26.25], [3.48, 8.63, 37.67], [2.64, 10.08, 35.48], [1.8, 8.63, 34.3], [3.47, 8.63, 33.11], [2.64, 10.08, 30.95], [3.46, 8.62, 28.78], [1.85, 8.65, 27.58], [2.77, 10.15, 26.26], [3.48, 11.52, 37.67], [2.64, 1.38, 35.48], [1.8, 11.53, 34.3], [3.47, 11.53, 33.11], [2.64, 1.39, 30.95], [3.49, 11.52, 28.83], [1.78, 11.47, 27.69], [2.64, 1.33, 26.72]], "relaxed_positions_A": [[1.46, 1.52, 7.13], [0.29, 3.01, 7.79], [0.95, 4.84, 7.46], [3.69, 4.41, 8.46], [2.46, 0.46, 8.49], [4.07, 1.76, 8.96], [1.43, 2.84, 9.42], [2.61, 4.14, 9.82], [1.48, 5.36, 10.38], [1.53, 0.38, 10.39], [5.0, 1.65, 10.9], [3.62, 3.61, 11.15], [0.96, 3.16, 11.93], [0.01, 5.1, 12.05], [3.49, 1.23, 12.2], [1.07, 0.77, 12.93], [2.5, 2.74, 13.17], [4.02, 4.03, 13.65], [1.44, 4.87, 13.74], [0.0, 0.39, 14.3], [3.94, 1.69, 14.86], [1.52, 2.54, 14.95], [0.0, 3.82, 15.43], [1.07, 0.0, 15.67], [0.99, 5.34, 16.39], [2.5, 1.47, 16.56], [3.49, 3.39, 16.73], [1.07, 2.93, 17.45], [2.5, 4.91, 17.69], [1.52, 0.39, 18.16], [3.94, 1.24, 18.26], [0.0, 2.55, 18.82], [3.98, 3.87, 19.35], [1.58, 4.74, 19.53], [2.53, 0.25, 19.93], [1.12, 2.18, 20.16], [3.58, 1.71, 20.88], [2.62, 3.63, 21.09], [3.69, 5.51, 21.33], [1.38, 5.06, 22.18], [0.1, 1.31, 22.23], [1.71, 2.52, 22.66], [4.15, 3.35, 22.77], [0.23, 4.58, 23.42], [2.94, 0.1, 25.25], [5.05, 1.34, 24.45], [2.99, 1.85, 24.13], [0.85, 4.17, 25.04], [3.97, 7.32, 7.13], [2.79, 8.81, 7.79], [3.45, 10.64, 7.46], [1.18, 10.21, 8.46], [4.97, 6.25, 8.49], [1.57, 7.55, 8.96], [3.94, 8.64, 9.42], [0.1, 9.93, 9.82], [3.98, 11.16, 10.38], [4.03, 6.18, 10.39], [2.49, 7.44, 10.9], [1.12, 9.4, 11.15], [3.47, 8.96, 11.93], [2.52, 10.9, 12.05], [0.98, 7.02, 12.2], [3.57, 6.56, 12.93], [0.0, 8.54, 13.17], [1.52, 9.82, 13.65], [3.94, 10.67, 13.74], [2.5, 6.18, 14.3], [1.44, 7.49, 14.86], [4.02, 8.34, 14.95], [2.5, 9.62, 15.43], [3.57, 5.8, 15.67], [3.49, 11.14, 16.39], [0.0, 7.26, 16.56], [0.99, 9.19, 16.73], [3.57, 8.73, 17.45], [0.0, 10.7, 17.69], [4.02, 6.19, 18.16], [1.44, 7.04, 18.26], [2.5, 8.35, 18.82], [1.44, 9.65, 19.36], [4.05, 10.54, 19.52], [0.01, 6.0, 19.9], [3.58, 7.93, 20.16], [0.98, 7.44, 20.93], [0.1, 9.5, 21.09], [1.16, 11.37, 21.32], [3.85, 10.97, 22.27], [2.54, 7.0, 22.19], [3.99, 8.46, 22.62], [1.54, 9.12, 22.62], [2.97, 9.9, 23.55], [4.48, 6.05, 24.02], [2.12, 6.98, 24.23], [0.36, 7.95, 24.12], [5.55, 9.94, 25.19], [0.68, 1.34, 37.7], [-0.16, 2.79, 35.51], [4.01, 1.35, 34.33], [0.67, 1.35, 33.14], [-0.16, 2.8, 30.97], [0.64, 1.36, 28.82], [4.02, 1.35, 27.64], [-0.13, 2.74, 26.31], [0.68, 4.24, 37.7], [-0.16, 5.69, 35.51], [4.01, 4.24, 34.33], [0.67, 4.24, 33.14], [-0.16, 5.7, 30.97], [0.67, 4.27, 28.73], [4.04, 4.24, 27.53], [-0.2, 5.7, 26.25], [3.18, 2.79, 37.7], [2.34, 4.24, 35.51], [1.5, 2.8, 34.33], [3.17, 2.8, 33.14], [2.34, 4.25, 30.97], [3.2, 2.83, 28.8], [1.49, 2.83, 27.64], [2.36, 4.16, 26.39], [0.68, 7.14, 37.7], [-0.16, 8.59, 35.51], [4.01, 7.14, 34.33], [0.67, 7.14, 33.14], [-0.16, 8.59, 30.97], [0.68, 7.1, 28.74], [3.99, 7.11, 27.6], [-0.18, 8.62, 26.6], [3.18, 5.69, 37.7], [2.34, 7.14, 35.51], [1.5, 5.69, 34.33], [3.17, 5.69, 33.14], [2.34, 7.15, 30.97], [3.17, 5.69, 28.73], [1.5, 5.7, 27.48], [2.38, 7.16, 26.27], [0.68, 10.04, 37.7], [-0.16, 11.49, 35.51], [4.01, 10.04, 34.33], [0.67, 10.04, 33.14], [-0.16, 11.49, 30.97], [0.65, 10.04, 28.79], [3.96, 10.09, 27.61], [-0.24, 11.5, 26.31], [3.18, 8.59, 37.7], [2.34, 10.04, 35.51], [1.5, 8.59, 34.33], [3.17, 8.59, 33.14], [2.34, 10.04, 30.97], [3.16, 8.58, 28.78], [1.52, 8.57, 27.61], [2.25, 10.07, 26.33], [3.18, 11.49, 37.7], [2.34, 1.35, 35.51], [1.5, 11.49, 34.33], [3.17, 11.49, 33.14], [2.34, 1.35, 30.97], [3.16, 11.48, 28.8], [1.45, 11.45, 27.64], [2.33, 1.33, 26.66]], "largest_force_eV_per_A": 0.065}, "notes_on_the_results": {"warnings": ["The joined cell has rearranged, moving an atom of O in Zr₃GeO₈ by 2.0 Å, and another search could end elsewhere.", "The crystals have begun to react or mix, and the values include that. These atoms have lost at least half of their shortest bonds to their own crystal, and are bonded to the other: 2 O of Zr₃GeO₈ (from Ge to Ti)."]}, "run_times": ["structure search with the learned potential PET-MAD and D3 (160 atoms): 653 s on 16 vCPUs (AMD EPYC).", "r²SCAN+rVV10 potentials and edges of a bulk crystal in our DFT code (12 atoms): 9 s on 16 vCPUs (Intel Xeon).", "HSE06 band edges of a bulk crystal in our DFT code (12 atoms): 13 s on 16 vCPUs (AMD EPYC).", "r²SCAN+rVV10 relaxation of a slab in our DFT code, 7 runs (64 to 160 atoms): 38 to 699 s each on 16 vCPUs (AMD EPYC, Intel Xeon).", "r²SCAN+rVV10 single point of a slab in our DFT code, 3 runs (160 atoms): 184 to 203 s each on 60 vCPUs (Intel Xeon).", "r²SCAN+rVV10 single point of a slab in our DFT code, 4 runs (64 to 96 atoms): 24 to 163 s each on 16 vCPUs (AMD EPYC, Intel Xeon)."]}